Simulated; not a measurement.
{"property": "cleavage", "host": "Al2O3", "host_structure": "corundum-type", "plane": "(1 0 -1 4)", "series": ["The cleavage of corundum-type Al2O3", "The cleavage of corundum-type crystals on (1 0 -1 4)"], "definition": "The work of separation is the energy to part the crystal at a cut, per unit area, and so is the sum of the two new faces' energies. The rigid one moves the two sides apart with no atom relaxed, and the traction is its slope with the opening. The cut is the one with the lowest relaxed work that was found in the plane's own cell, and the lowest work also counts any wider cell that was searched. Griffith's toughness is the stress intensity at which a sharp mode-I crack on this plane releases the lowest work, by anisotropic elasticity in plane strain. It is given as a range over the directions of the crack's front. It leaves out lattice trapping and plastic flow, so a ductile metal's real toughness is far higher. The z axis is the plane's normal, so a slab's upper face is (1 0 -1 4).", "method": "r²SCAN in VASP 6.6.1 (a patched build), on 70 atoms that are 17.8 Å thick, in a cell of 4.76 × 6.99 Å, with about 12.5 Å of vacuum once they're apart. The learned potential PET-MAD ranked 21 cuts of the plane's own cell, and searched the lowest for other forms, in 158 relaxations from shakes and bursts of heat. No wider cell was searched. r²SCAN then relaxed the starts that are listed, and every value and structure here is DFT's. No atom was added or removed, and a reconstruction of a longer period would be missed. Forms in which N or O pairs as in a molecule were left out, where there was any other. Proposed forms in which a layer peels off were left out, since in a metastable crystal they begin another phase. So were clean faces on which the search's heat or hard shakes had put an atom on another element's site, or sunk one metal below another, which takes diffusion. The slab's middle, with 20 of its atoms, was held as in the crystal. The rest was relaxed on 8 k-points, and the energy is on 16 k-points, with Gaussian smearing of 0.07 eV and, where its faces differ, a dipole correction. A relaxation had that only if the slab has a gap and its two vacuum levels differ by over 1 eV. The closed cell has the same points in the plane, and its cut was opened by lengthening its third vector. All values are from plane waves to 600 eV and the PAW datasets Al and O_GW_new. Stresses were corrected for the basis's Pulay stress. Moments, parallel on each face, were tried on the atoms that lose bonds, in the rigid cut and in any low slab with a gap under 0.6 eV. A magnetic state is given if it's over 4 meV lower, so where moments are just setting in, a traction can be too high by a few per cent of the peak. PBEsol and r²SCAN+rVV10 repeated the key energies, and the traction at r²SCAN's peak, as single points on its structures, strained to their own lattices, but for r²SCAN+rVV10, which is on r²SCAN's. HSE06 repeated the relaxed work on the unstrained structures and 8 k-points, with r²SCAN's change to the finer mesh added. The other functionals had the starting moments of r²SCAN's magnetic states, and tried no others. Bader's charges are from critic2. Neighbours are listed out to 2.26 Å, or to 1.22 times the nearest one's distance if that is more, and gaps are those on the k-mesh. There is no spin–orbit coupling, zero-point motion or temperature.", "known_errors": "On the cases calculated so far, the main method missed its check against published measurements, most of them taken from abstracts or at second hand: Griffith's toughness was off by 31% (0.18 MPa√m) at the median of 37 measured planes of brittle crystals, and too low in 25, and the order was right in 92% of the pairs whose measurements differ by over 30%. The plane of lowest toughness was one that is seen to cleave most readily in 36 of 47 crystals. In a sample of planes, a finer k-mesh or a thicker slab moved the work by under 1%, but by 3% where a face reconstructs deeply. Single points in a second code, our DFT code, on the same structures gave most works within 2%, and all within about 4%. With dispersion a slab still attracts its images: twice the vacuum raised such functionals' works by up to 0.013 J/m², which is 3% of a layered crystal's. A harder search of the wider cells was then added wherever a wider form competes, except in metallic elements, but such a plane may have a still lower one. The traction is that of the cut of the lowest rigid work, and on the learned potential another cut's peak is over 10% lower in 4% of planes.", "rigid_work_of_separation_J_per_m2": {"r2SCAN": 6.86, "PBEsol": 6.37, "r2SCAN+rVV10": 7.27}, "relaxed_work_of_separation_J_per_m2": {"r2SCAN": 4.76, "PBEsol": 4.49, "r2SCAN+rVV10": 5.25, "HSE06": 4.42}, "agreement_on_the_lowest_work": "The methods span 0.83 J/m², or 18% of their mean size.", "peak_traction_GPa": {"r2SCAN": 46.4, "PBEsol": 43.7, "r2SCAN+rVV10": 47.6}, "agreement_on_the_traction": "The methods span 3.9 GPa, or 8% of their mean size.", "opening_at_the_peak_r2SCAN_ang": 0.49, "Griffith_toughness_r2SCAN_MPa_sqrt_m": [1.41, 1.47], "stiffness_along_the_normal_r2SCAN_GPa": 486, "cut": {"bonds_broken_in_the_cell": "2 Al–O of 1.86 Å, 6 Al–O of 1.97 Å", "outermost_atoms": "1 O on both faces", "shape": "it shares one atomic plane's atoms between the sides", "bonds_broken_per_nm2": 24.1, "rigid_work_per_broken_bond_r2SCAN_eV": 1.78}, "perfect_crystal_r2SCAN": {"space_group": "R-3c (167)", "conventional_cell_to_which_the_indices_refer": {"a_ang": 4.755, "c_ang": 12.986, "gamma": 120.0}, "gap_eV": 7.19, "atoms": [{"element": "Al", "neighbours_ang": "3 O at 1.855, 3 O at 1.967", "bader_charge_e": 2.52}, {"element": "O", "neighbours_ang": "2 Al at 1.855, 2 Al at 1.967", "bader_charge_e": -1.68}]}, "rigid_opening_r2SCAN": {"columns": ["opening_ang", "energy_J_per_m2", "traction_GPa", "gap_eV", "largest_moment_muB"], "rows": ["0 | 0.0 | -0.02 | 7.19 | –", "0.15 | 0.24 | 28.7 | 6.97 | –", "0.3 | 0.784 | 42.0 | 6.47 | –", "0.45 | 1.453 | 46.2 | 5.89 | –", "0.49 | 1.638 | 46.4 | 5.73 | –", "0.6 | 2.144 | 45.4 | 5.27 | –", "0.8 | 3.009 | 40.7 | 4.4 | –", "1.05 | 3.934 | 33.2 | 3.37 | –", "1.4 | 4.919 | 23.5 | 2.18 | –", "1.9 | 5.827 | 13.6 | 1.03 | –", "2.6 | 6.466 | 5.7 | 0.28 | –", "3.6 | 6.772 | 1.45 | 0.1 | –", "apart | 6.863 | – | 0.0 | 0.29"]}, "starts_on_the_coarser_mesh_r2SCAN": [{"start": "the rigid cut", "cut": {"bonds_broken_in_the_cell": "4 Al–O of 1.86 Å, 6 Al–O of 1.97 Å", "outermost_atoms": "2 O on the upper face and 1 O on the lower", "shape": "the sides interlock by 0.78 Å"}, "work_J_per_m2": 4.95, "ended": "with atoms on other sites"}, {"start": "the rigid cut", "work_J_per_m2": 4.76, "ended": "as the one given"}, {"start": "another start's end, with its atoms renumbered", "work_J_per_m2": 4.95}, {"start": "the rigid cut", "cut": {"bonds_broken_in_the_cell": "2 Al–O of 1.86 Å, 10 Al–O of 1.97 Å", "outermost_atoms": "1 O on both faces", "shape": "the sides interlock by 0.99 Å"}, "work_J_per_m2": 4.95}, {"start": "the potential's lowest", "work_J_per_m2": 4.76}, {"start": "a shake of the best", "work_J_per_m2": 4.76}], "relaxed_slab_r2SCAN": {"slab_gap_eV": 3.06, "ionisation_energy_of_the_highest_filled_level_which_may_be_a_surface_state_eV": 6.8, "outermost_atoms_of_either_face": [{"element": "O", "depth_ang": 0.0, "moved_outwards_ang": 0.0, "moved_sideways_ang": 0.12, "neighbours_ang": "2 Al at 1.722", "bader_charge_e": -1.6}, {"element": "O", "depth_ang": 0.73, "moved_outwards_ang": 0.05, "moved_sideways_ang": 0.21, "neighbours_ang": "1 Al at 1.812, 1 Al at 1.865, 1 Al at 2.003", "bader_charge_e": -1.65}, {"element": "O", "depth_ang": 0.77, "moved_outwards_ang": 0.01, "moved_sideways_ang": 0.11, "neighbours_ang": "1 Al at 1.752, 1 Al at 1.775, 1 Al at 2.079", "bader_charge_e": -1.65}, {"element": "Al", "depth_ang": 0.94, "moved_outwards_ang": 0.1, "moved_sideways_ang": 0.12, "neighbours_ang": "1 O at 1.726, 2 O at 1.894, 1 O at 2.003, 1 O at 2.079", "bader_charge_e": 2.5}, {"element": "Al", "depth_ang": 1.2, "moved_outwards_ang": -0.16, "moved_sideways_ang": 0.11, "neighbours_ang": "1 O at 1.752, 1 O at 1.780, 1 O at 1.814, 1 O at 1.865", "bader_charge_e": 2.48}], "structure": {"cell_ang": [[4.755, 0.0, 0.0], [0.0, 6.992, 0.0], [0.0, 0.0, 30.3]], "atoms_ang": ["Al -0.112 -2.792 7.187", "Al -4.814 -13.409 7.448", "Al 2.538 2.130 7.884", "Al -2.388 -8.488 7.507", "O -1.725 -6.752 7.975", "O 1.581 -3.308 7.864", "O -1.395 -9.109 6.251", "O -0.945 -2.306 8.815", "O -3.994 -7.905 7.024", "O -0.651 -4.710 6.985", "Al 2.348 0.341 9.826", "Al -2.382 -10.010 9.840", "Al 4.742 5.260 10.294", "Al 0.010 -5.197 10.326", "O 0.741 -3.527 10.569", "O 4.022 -0.023 10.533", "O 0.958 -5.749 8.793", "O 1.454 0.951 11.342", "O -1.644 -4.748 9.609", "O 1.622 -1.312 9.597", "Al 4.757 3.647 12.391", "Al 0.001 -6.854 12.386", "Al 7.133 8.511 12.860", "Al 2.378 -1.977 12.860", "O 3.106 -0.290 13.118", "O 6.405 3.206 13.118", "O 3.303 -2.527 11.362", "O 3.834 4.197 13.899", "O 0.725 -1.544 12.136", "O 4.031 1.951 12.130", "Al 7.133 6.874 14.937", "Al 2.378 -3.614 14.937", "Al 9.511 11.746 15.410", "Al 4.755 1.258 15.410", "O 5.484 2.945 15.667", "O 8.783 6.441 15.667", "O 5.677 0.701 13.899", "O 6.212 7.431 16.448", "O 3.106 1.691 14.679", "O 6.405 5.187 14.679", "Al 9.511 10.109 17.486", "Al 4.755 -0.379 17.486", "Al 11.887 14.986 17.960", "Al 7.131 4.485 17.956", "O 7.858 6.181 18.217", "O 11.164 9.676 18.210", "O 8.054 3.935 16.448", "O 8.585 10.659 18.985", "O 5.484 4.926 17.229", "O 8.783 8.422 17.229", "Al 11.878 13.329 20.021", "Al 7.147 2.872 20.053", "Al 14.271 18.142 20.507", "Al 9.540 7.791 20.521", "O 10.266 9.444 20.750", "O 13.533 12.880 20.738", "O 10.434 7.181 19.005", "O 10.931 13.881 21.553", "O 7.866 8.155 19.814", "O 11.148 11.659 19.778", "Al 14.277 16.620 22.840", "Al 9.350 6.002 22.463", "Al 16.702 21.541 22.899", "Al 12.001 10.924 23.160", "O 12.540 12.842 23.362", "O 15.882 16.037 23.323", "O 12.834 10.438 21.532", "O 13.283 17.241 24.096", "O 10.307 11.440 22.482", "O 13.614 14.884 22.372"]}}, "run_times": ["r²SCAN relaxation of the crystal, in VASP (10 atoms): 215 s on 32 vCPUs (Intel Xeon).", "a search of cuts and their faces on the learned potential PET-MAD (70 atoms): 1,117 s on 16 vCPUs (AMD EPYC).", "r²SCAN relaxation of a slab, in VASP, 5 runs (70 atoms): 819 to 28,185 s each on 32 vCPUs (AMD EPYC, Intel Xeon).", "r²SCAN relaxation of a slab, from a shake, in VASP (70 atoms): 4,623 s on 32 vCPUs (AMD EPYC).", "r²SCAN single point of a slab, in VASP, 6 runs (70 atoms): 541 to 4,563 s each on 32 vCPUs (AMD EPYC, Intel Xeon).", "r²SCAN single point of the closed cell, in VASP, 2 runs (70 atoms): 217 to 322 s each on 32 vCPUs (AMD EPYC).", "r²SCAN single point of a partly opened cut, in VASP, 11 runs (70 atoms): 490 to 2,417 s each on 32 vCPUs (AMD EPYC, Intel Xeon).", "PBEsol relaxation of the crystal, in VASP (10 atoms): 32 s on 32 vCPUs (AMD EPYC).", "PBEsol single point of the closed cell, in VASP (70 atoms): 225 s on 32 vCPUs (AMD EPYC).", "PBEsol single point of a slab, in VASP, 2 runs (70 atoms): 611 to 1,445 s each on 32 vCPUs (AMD EPYC).", "PBEsol single point of a partly opened cut, in VASP (70 atoms): 386 s on 32 vCPUs (AMD EPYC).", "r²SCAN+rVV10 single point of the closed cell, in VASP (70 atoms): 409 s on 32 vCPUs (AMD EPYC).", "r²SCAN+rVV10 single point of a slab, in VASP, 2 runs (70 atoms): 1,039 to 3,322 s each on 32 vCPUs (AMD EPYC, Intel Xeon).", "r²SCAN+rVV10 single point of a partly opened cut, in VASP (70 atoms): 578 s on 32 vCPUs (AMD EPYC).", "HSE06 single point of the closed cell, in VASP (70 atoms): 7,056 s on 32 vCPUs (AMD EPYC).", "HSE06 single point of a slab, in VASP (70 atoms): 6,228 s on 32 vCPUs (Intel Xeon).", "r²SCAN phonons and stiffness of the unstrained crystal, in VASP (20 atoms): 1,022 s on 32 vCPUs (AMD EPYC)."]}